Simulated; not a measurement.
{"series": "A film of HfO₂, 8 cation planes thick, at the polar bulk's lattice, between Si-ended CoSi₂(001) electrodes", "what_changes": "the film's phase, on a face of the fluorite's cube", "about": "These values are gathered from the members' own records, and the series may have further members that aren't given here. A pair of members is compared in the methods that have both. The methods disagree on it if two put it in opposite orders, each by more than any stated margin, and it's otherwise too close to tell if one is within that margin. Signs are counted likewise. A percentage is null where the mean size is within the margin. Agreement between methods doesn't show that they're right.", "quantities": [{"quantity": "the mean of the two faces' electron barriers, with HSE06's band edges, in eV", "methods_and_checks": ["Each is a shorted, periodic stack at 0 K, relaxed in r²SCAN+rVV10 in VASP from one domain, with interfaces that the learned potential PET-MAD proposed. The other methods are single points on that structure. The electrodes are strained onto the film, by amounts and in cells that can differ between members. An alloy is one ordered arrangement. A stack with an electrode of pure Fe, Co or Ni has collinear spin, and any other has no spin, even if it's magnetic. A barrier is the distance from the Fermi level to the film's band edge, extrapolated to its outermost cations along the straight line of the electrostatic potential at its middle's atoms, whose slope is the field. In a polar (001) fluorite that line is fitted with a tail from each face, which falls to 31% a plane, so its field is the one that the middle would have without the faces' distortions. The values with HSE06's edges are r²SCAN+rVV10's, moved by HSE06's shift of the edge in the film's bulk, so for one bulk their changes are r²SCAN+rVV10's own. These ideal interfaces miss our marks against measured ones, which are rough, oxidised and full of defects. Our 52 barriers with HSE06's edges are a mean of 0.6 eV (28%) off, counting three that we couldn't calculate as wholly wrong, and their changes between electrodes 0.47 eV (94%), with 71% of signs right. In GaN the Fermi level always came out too near the valence band, by up to 1.2 eV. In our own tests, HSE06 in the whole stack differed from its edges alone by a mean of 0.15 eV, and by up to 0.7 (25%). An electrode twice as thick moved two stacks' barriers by up to 0.07 eV (3%), and Quantum ESPRESSO matched VASP's PBEsol barriers to a mean of 0.01 eV (under 1%). Faces of nearly the same energy can have very different barriers, and the search can miss a lower one. Between HfO₂, Hf₀.₅Zr₀.₅O₂ and ZrO₂ on one electrode, beyond the usual shift between those films, 30% of the barriers differed by over 0.25 eV (14% of their mean), and the worst by 2.5 eV, which can reverse the change on switching. So such a difference may come from the face that was found, and not from the film or electrode."], "members": [{"member": "monoclinic (P2₁/c)", "HSE06's edges on r²SCAN+rVV10's line-up": 1.25}, {"member": "polar (Pca2₁)", "HSE06's edges on r²SCAN+rVV10's line-up": 2.26}]}, {"quantity": "the mean of the two faces' electron barriers, in eV", "methods_and_checks": ["Each is a shorted, periodic stack at 0 K, relaxed in r²SCAN+rVV10 in VASP from one domain, with interfaces that the learned potential PET-MAD proposed. The other methods are single points on that structure. The electrodes are strained onto the film, by amounts and in cells that can differ between members. An alloy is one ordered arrangement. A stack with an electrode of pure Fe, Co or Ni has collinear spin, and any other has no spin, even if it's magnetic. A barrier is the distance from the Fermi level to the film's band edge, extrapolated to its outermost cations along the straight line of the electrostatic potential at its middle's atoms, whose slope is the field. In a polar (001) fluorite that line is fitted with a tail from each face, which falls to 31% a plane, so its field is the one that the middle would have without the faces' distortions. These ideal interfaces miss our marks against measured ones, which are rough, oxidised and full of defects. Our 52 barriers with HSE06's edges are a mean of 0.6 eV (28%) off, counting three that we couldn't calculate as wholly wrong, and their changes between electrodes 0.47 eV (94%), with 71% of signs right. In GaN the Fermi level always came out too near the valence band, by up to 1.2 eV. In our own tests, HSE06 in the whole stack differed from its edges alone by a mean of 0.15 eV, and by up to 0.7 (25%). An electrode twice as thick moved two stacks' barriers by up to 0.07 eV (3%), and Quantum ESPRESSO matched VASP's PBEsol barriers to a mean of 0.01 eV (under 1%). Faces of nearly the same energy can have very different barriers, and the search can miss a lower one. Between HfO₂, Hf₀.₅Zr₀.₅O₂ and ZrO₂ on one electrode, beyond the usual shift between those films, 30% of the barriers differed by over 0.25 eV (14% of their mean), and the worst by 2.5 eV, which can reverse the change on switching. So such a difference may come from the face that was found, and not from the film or electrode."], "members": [{"member": "monoclinic (P2₁/c)", "r²SCAN+rVV10": 0.85, "PBEsol": 0.63, "LDA": 0.53, "RPBE": 0.76, "TASK": 1.29}, {"member": "polar (Pca2₁)", "r²SCAN+rVV10": 1.84, "PBEsol": 1.57, "LDA": 1.47, "RPBE": 1.71, "TASK": 2.34}], "agreement": {"margin": 0.05, "all methods": {"on_each_member's_sign": {"agree": 2, "disagree": 0}, "on_each_pair's_order": {"agree": 1, "disagree": 0}}, "PBEsol against r²SCAN+rVV10": {"on_each_member's_sign": {"agree": 2, "disagree": 0}, "on_each_pair's_order": {"agree": 1, "disagree": 0}, "mean_difference": -0.245, "mean_absolute_difference_as_percent_of_the_mean_size": 18.2, "mean_absolute_difference_in_changes_between_members_as_percent_of_their_mean_size": 5.1}, "LDA against r²SCAN+rVV10": {"on_each_member's_sign": {"agree": 2, "disagree": 0}, "on_each_pair's_order": {"agree": 1, "disagree": 0}, "mean_difference": -0.345, "mean_absolute_difference_as_percent_of_the_mean_size": 25.7, "mean_absolute_difference_in_changes_between_members_as_percent_of_their_mean_size": 5.1}, "RPBE against r²SCAN+rVV10": {"on_each_member's_sign": {"agree": 2, "disagree": 0}, "on_each_pair's_order": {"agree": 1, "disagree": 0}, "mean_difference": -0.11, "mean_absolute_difference_as_percent_of_the_mean_size": 8.2, "mean_absolute_difference_in_changes_between_members_as_percent_of_their_mean_size": 4.0}, "TASK against r²SCAN+rVV10": {"on_each_member's_sign": {"agree": 2, "disagree": 0}, "on_each_pair's_order": {"agree": 1, "disagree": 0}, "mean_difference": 0.47, "mean_absolute_difference_as_percent_of_the_mean_size": 34.9, "mean_absolute_difference_in_changes_between_members_as_percent_of_their_mean_size": 6.1}}}]}